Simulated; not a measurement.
{"subject": "Diffusion of W in place of Ti, with one Ti vacancy, along the (131) twin boundary of TiSi2 (C54)", "series": ["Vacancies, alone or with a guest, diffusing along the (131) twin boundary of TiSi2 (C54), in which the moving element changes", "Diffusion of W in place of Ti, with one Ti vacancy, along grain boundaries of TiSi2 (C54), in which the boundary changes"], "method": "Plane-wave PAW r²SCAN, at a cutoff of 360 eV, with no spin–orbit coupling, zero-point energy, tunnelling or entropy. The periodic cell has 144 sites and one defect, 8.3 Å from its images. Its size is fixed, as are the atoms at its second boundary, 13.7 Å away. The perfect crystal's cell has 96 sites, and meshes that are about as dense. A learned potential proposed the defect's forms and the hops between them, some of several atoms at once, within about 4.5 Å of the boundary. An optimiser of ours then relaxed on r²SCAN's forces the forms that might be lowest, and the forms and saddles of the lowest routes, aiming at 0.03 eV/Å, on 5 k-points and with a Gaussian smearing of 0.25 eV. Those runs had no spin. It passed by those of the host's hops that the potential, corrected by the case's DFT results, put about 0.3 eV or more under their route's top. For some lesser hop it found only a path that stays under the route's top, and no saddle. Hops in which atoms pass from site to site in a ring round the cell, or that take an antisite about half its width from the rest of the defect, were left out. Each relaxed hop was traced from end to end, in steps that move no atom by more than about 1 Å, so a short one may have no points but its ends and its top. No frequencies were calculated. Each energy is a single point on 27 k-points, with a search for lower electronic states, extrapolated from a smearing of 0.15 eV. There the program solves a few k-points and interpolates to the rest, and the search's trials take a coarser mesh. The other methods are such single points on r²SCAN's deciding structures, on 27 k-points, scaled to their own volume of TiSi2: PBEsol (330 eV, lengths × 0.996) and RPBE (330 eV, lengths × 1.0114). Lengths, charges and moments are r²SCAN's. A route is a chain of hops that carries W on without end, at least partly along the named direction, and its migration barrier is its highest point over that defect's lowest form. A guest and its vacancy or extra atom travel together, within about half the cell's width, so routes on which they part are left out. The perfect crystal's search was also given the hops of a route that a separate search of ours had found. Of the host's atoms only Ti was sent from site to site, so forms and routes with antisites weren't sought, though any that turned up count. They could raise or lower the barrier. Each migration barrier counts from the lowest state in its own cell, so where the boundary binds the mover it can have a higher one than the crystal and still carry more.", "known_errors": "In random cases without a gap, a second search, twice as hard and on another potential, changed the easiest direction's value by 0.03 eV on average (2% of the mean value), and by over 0.1 eV in 4 of 32, and the other direction's by 0.02 eV on average (1% of the mean value), and by over 0.1 eV in 3 of 32. In tests, mostly of metals' grain boundaries, a new search in a cell of about twice the area changed the easiest direction's value by 0.15 eV on average (8% of the mean value), and by over 0.1 eV in 7 of 12, and the other direction's by 0.13 eV on average (6% of the mean value), and by over 0.1 eV in 3 of 11. One ordered boundary or interface at 0 K isn't a real one, which is more disordered and has many routes. ", "lab_check": "Too few measurements could be compared to pass or fail our migration barriers in conducting compounds. The mean error of r²SCAN was 1.56 eV for 3 loosely measured activation energies of guests in films of TiN (205% of their size, with all of ours too high). Such measurements disagree widely, and a film may have open gaps between its grains.", "clean_boundary": {"method": "r²SCAN", "crystal": "C54", "disorientation_deg": 66.71, "energy_J_m2": 0.543, "excess_volume_A": -0.03, "work_of_separation_J_m2": 3.09, "roomiest_hole_radius_A": 1.89, "roomiest_hole_radius_in_the_bulk_A": 1.74, "repeat_in_coincidence_cells": 1, "found_by": "A search of 1,175 trials on interatomic potentials, ranked by the learned PET-MAD, varied the grains' slide, the boundary's number of atoms and its repeat, at the crystal's composition. r²SCAN relaxed the lowest candidates, and this is the lowest of those that ended soundly, or the simplest that ties with it."}, "doubts": ["At the boundary a lone Ti vacancy's lowest route passes through antisites in r²SCAN. Those weren't sought systematically beside the guest, so the guest's barrier may be too high, and its values don't compare with that vacancy's.", "Some of these results are doubtful; see the notes after them."], "in_the_perfect_crystal": [{"defect": "W in place of Ti, with one Ti vacancy", "searched": {"PET-MAD": {"starts": 30, "forms": 33, "paths": 96}, "r²SCAN": {"forms": 15, "paths": 10, "further_tops_looked_at": 3}}, "forms": [{"form": "A", "W": {"neighbours_A": {"Si": [2.53, 2.55, 2.55, 2.57, 2.71, 2.73, 2.73, 2.74, 2.75, 2.77], "Ti": [3.16, 3.16, 3.19]}, "next_atom_beyond_those_A": 4.15, "Voronoi_volume_A3": 14.0, "from_the_nearest_Ti_site_A": 0.04, "Bader_charge_e": 0.13}, "emptiest_Ti_site_before_it_was_emptied": {"neighbours_A": {"Si": [2.55, 2.55, 2.55, 2.55, 2.74, 2.74, 2.74, 2.74, 2.78, 2.78], "Ti": [3.19, 3.19, 3.19, 3.19]}, "next_atom_beyond_those_A": 4.18, "Voronoi_volume_A3": 14.0}, "nearest_atom_to_that_site_now_A": 2.39, "W_to_that_A": 3.24, "over_the_lowest_form_eV": {"r²SCAN": 0.0}}, {"form": "B", "W": {"neighbours_A": {"Si": [2.55, 2.56, 2.56, 2.62, 2.72, 2.75, 2.75, 2.75, 2.76, 2.78], "Ti": [3.17, 3.18, 3.19, 3.19]}, "next_atom_beyond_those_A": 4.16, "Voronoi_volume_A3": 14.2, "from_the_nearest_Ti_site_A": 0.01, "Bader_charge_e": 0.14}, "emptiest_Ti_site_before_it_was_emptied": {"neighbours_A": {"Si": [2.55, 2.55, 2.55, 2.55, 2.74, 2.74, 2.74, 2.74, 2.78, 2.78], "Ti": [3.19, 3.19, 3.19, 3.19]}, "next_atom_beyond_those_A": 4.18, "Voronoi_volume_A3": 14.0}, "nearest_atom_to_that_site_now_A": 2.41, "W_to_that_A": 4.87, "over_the_lowest_form_eV": {"r²SCAN": 0.08}}, {"form": "C", "W": {"neighbours_A": {"Si": [2.49, 2.5, 2.55, 2.65, 2.66, 2.69, 2.7, 2.71, 2.75]}, "next_atom_beyond_those_A": 3.08, "Voronoi_volume_A3": 14.9, "from_the_nearest_Ti_site_A": 0.14, "Bader_charge_e": 0.13}, "antisites": ["Si on Ti, 2.7 Å from the empty site"], "element_of_the_empty_site": "Si", "emptiest_Ti_site_before_it_was_emptied": {"neighbours_A": {"Si": [2.55, 2.55, 2.55, 2.55, 2.74, 2.74, 2.74, 2.74, 2.78, 2.78], "Ti": [3.19, 3.19, 3.19, 3.19]}, "next_atom_beyond_those_A": 4.18, "Voronoi_volume_A3": 14.0}, "nearest_atom_to_that_site_now_A": 0.37, "W_to_that_A": 3.3, "host_atoms_well_off_their_sites": 1, "over_the_lowest_form_eV": {"r²SCAN": 2.38}}, {"form": "D", "W": {"neighbours_A": {"Si": [2.43, 2.44, 2.47, 2.57, 2.6, 2.71]}, "next_atom_beyond_those_A": 3.15, "Voronoi_volume_A3": 15.8, "from_the_nearest_Ti_site_A": 1.85, "Bader_charge_e": 0.05}, "antisites": ["Si on Ti, 3.2 Å from the empty site"], "atoms_between_sites": ["W"], "element_of_the_empty_site": "Ti", "emptiest_Ti_site_before_it_was_emptied": {"neighbours_A": {"Si": [2.55, 2.55, 2.55, 2.55, 2.74, 2.74, 2.74, 2.74, 2.78, 2.78], "Ti": [3.19, 3.19, 3.19, 3.19]}, "next_atom_beyond_those_A": 4.18, "Voronoi_volume_A3": 14.0}, "nearest_atom_to_that_site_now_A": 2.19, "W_to_that_A": 2.35, "host_atoms_well_off_their_sites": 1, "over_the_lowest_form_eV": {"r²SCAN": 3.95}}, {"form": "E", "W": {"neighbours_A": {"Si": [2.46, 2.49, 2.55, 2.55, 2.56, 2.69, 2.95]}, "next_atom_beyond_those_A": 3.32, "Voronoi_volume_A3": 17.1, "from_the_nearest_Ti_site_A": 1.86, "Bader_charge_e": 0.11}, "antisites": ["Si on Ti, 3.2 Å from the empty site"], "atoms_between_sites": ["W"], "element_of_the_empty_site": "Ti", "emptiest_Ti_site_before_it_was_emptied": {"neighbours_A": {"Si": [2.55, 2.55, 2.55, 2.55, 2.74, 2.74, 2.74, 2.74, 2.78, 2.78], "Ti": [3.19, 3.19, 3.19, 3.19]}, "next_atom_beyond_those_A": 4.18, "Voronoi_volume_A3": 14.0}, "nearest_atom_to_that_site_now_A": 0.6, "W_to_that_A": 2.07, "host_atoms_well_off_their_sites": 1, "over_the_lowest_form_eV": {"r²SCAN": 4.39}}], "main_hops": [{"hop": 1, "between_forms": ["C", "E"], "atoms_that_move_A": [["W", 1.98]], "W_at_the_top": {"neighbours_A": {"Si": [2.44, 2.53, 2.53, 2.58, 2.72, 2.74, 2.98, 3.02]}, "next_atom_beyond_those_A": 3.24, "Voronoi_volume_A3": 17.2, "Bader_charge_e": 0.18}, "top_over_its_two_ends_eV": {"r²SCAN": [2.59, 0.58]}, "top_over_the_lowest_form_eV": {"r²SCAN": 4.97}}, {"hop": 2, "between_forms": ["E", "D"], "atoms_that_move_A": [["Si", 2.6], ["Si", 2.33]], "Si_at_the_top": {"neighbours_A": {"Si": [2.27, 2.31, 2.45, 2.62], "W": [2.5]}, "next_atom_beyond_those_A": 2.96, "Voronoi_volume_A3": 16.0, "Bader_charge_e": -0.13}, "top_over_its_two_ends_eV": {"r²SCAN": [0.83, 1.27]}, "top_over_the_lowest_form_eV": {"r²SCAN": 5.22}}], "lowest_route_in_any_direction": {"hops_in_a_repeat": 16, "repeat_A": 4.75, "highest_hop": 2, "migration_barrier_eV": {"r²SCAN": 5.22, "PBEsol": 5.26, "RPBE": 4.79}}}], "at_the_boundary": [{"defect": "W in place of Ti, with one Ti vacancy", "searched": {"PET-MAD": {"starts": 128, "forms": 204, "paths": 643}, "r²SCAN": {"forms": 46, "paths": 15, "further_tops_looked_at": 11}}, "forms": [{"form": "A", "W": {"height_A": 1.35, "neighbours_A": {"Si": [2.52, 2.53, 2.53, 2.55, 2.57, 2.62, 2.7, 2.72, 2.72], "Ti": [3.12, 3.14, 3.16, 3.2]}, "next_atom_beyond_those_A": 4.08, "Voronoi_volume_A3": 13.9, "from_the_nearest_Ti_site_A": 0.06, "Bader_charge_e": 0.09}, "emptiest_Ti_site_before_it_was_emptied": {"height_A": 1.81, "neighbours_A": {"Si": [2.49, 2.51, 2.57, 2.64, 2.7, 2.71, 2.73, 2.81, 2.83, 2.84]}, "next_atom_beyond_those_A": 3.13, "Voronoi_volume_A3": 14.3}, "nearest_atom_to_that_site_now_A": 2.2, "W_to_that_A": 3.18, "over_the_lowest_form_eV": {"r²SCAN": 0.0}}, {"form": "B", "W": {"height_A": 3.57, "neighbours_A": {"Si": [2.54, 2.55, 2.56, 2.57, 2.58, 2.67, 2.73, 2.75, 2.76, 2.8], "Ti": [3.19, 3.22, 3.26]}, "next_atom_beyond_those_A": 4.11, "Voronoi_volume_A3": 13.9, "from_the_nearest_Ti_site_A": 0.0, "Bader_charge_e": 0.12}, "emptiest_Ti_site_before_it_was_emptied": {"height_A": 1.81, "neighbours_A": {"Si": [2.49, 2.51, 2.57, 2.64, 2.7, 2.71, 2.73, 2.81, 2.83, 2.84]}, "next_atom_beyond_those_A": 3.13, "Voronoi_volume_A3": 14.3}, "nearest_atom_to_that_site_now_A": 2.16, "W_to_that_A": 3.19, "over_the_lowest_form_eV": {"r²SCAN": 0.03}}, {"form": "C", "W": {"height_A": 3.55, "neighbours_A": {"Si": [2.53, 2.54, 2.56, 2.57, 2.58, 2.65, 2.74, 2.76, 2.78, 2.81], "Ti": [3.21, 3.22, 3.23]}, "next_atom_beyond_those_A": 4.18, "Voronoi_volume_A3": 13.9, "from_the_nearest_Ti_site_A": 0.03, "Bader_charge_e": 0.12}, "emptiest_Ti_site_before_it_was_emptied": {"height_A": 1.81, "neighbours_A": {"Si": [2.49, 2.51, 2.57, 2.64, 2.7, 2.71, 2.73, 2.81, 2.83, 2.84]}, "next_atom_beyond_those_A": 3.13, "Voronoi_volume_A3": 14.3}, "nearest_atom_to_that_site_now_A": 2.2, "W_to_that_A": 3.28, "over_the_lowest_form_eV": {"r²SCAN": 0.06}}, {"form": "D", "W": {"height_A": 1.93, "neighbours_A": {"Si": [2.5, 2.52, 2.52, 2.62, 2.69, 2.71, 2.71, 2.75, 2.76, 2.77]}, "next_atom_beyond_those_A": 3.14, "Voronoi_volume_A3": 14.1, "from_the_nearest_Ti_site_A": 0.13, "Bader_charge_e": 0.15}, "emptiest_Ti_site_before_it_was_emptied": {"height_A": 1.34, "neighbours_A": {"Si": [2.5, 2.54, 2.55, 2.56, 2.6, 2.63, 2.69, 2.72, 2.78], "Ti": [3.11, 3.13, 3.16, 3.18, 3.25]}, "next_atom_beyond_those_A": 4.08, "Voronoi_volume_A3": 14.0}, "nearest_atom_to_that_site_now_A": 2.34, "W_to_that_A": 3.16, "over_the_lowest_form_eV": {"r²SCAN": 1.27}}, {"form": "E", "W": {"height_A": 2.03, "neighbours_A": {"Si": [2.5, 2.51, 2.51, 2.63, 2.67, 2.69, 2.71, 2.72, 2.75, 2.98], "Ti": [3.01, 3.1, 3.24]}, "next_atom_beyond_those_A": 3.59, "Voronoi_volume_A3": 13.9, "from_the_nearest_Ti_site_A": 0.25, "Bader_charge_e": 0.11}, "emptiest_Ti_site_before_it_was_emptied": {"height_A": 1.34, "neighbours_A": {"Si": [2.5, 2.54, 2.55, 2.56, 2.6, 2.63, 2.69, 2.72, 2.78], "Ti": [3.11, 3.13, 3.16, 3.18, 3.25]}, "next_atom_beyond_those_A": 4.08, "Voronoi_volume_A3": 14.0}, "nearest_atom_to_that_site_now_A": 2.38, "W_to_that_A": 4.56, "over_the_lowest_form_eV": {"r²SCAN": 1.4}}, {"form": "F", "W": {"height_A": 1.09, "neighbours_A": {"Si": [2.47, 2.48, 2.49, 2.58, 2.62, 2.65, 2.67, 2.74, 2.98], "Ti": [2.75, 3.05]}, "next_atom_beyond_those_A": 3.51, "Voronoi_volume_A3": 13.9, "from_the_nearest_Ti_site_A": 2.44, "Bader_charge_e": 0.01}, "antisites": ["W on Si, 2.6 Å from the empty site"], "atoms_between_sites": ["Si"], "element_of_the_empty_site": "Ti", "emptiest_Ti_site_before_it_was_emptied": {"height_A": 1.81, "neighbours_A": {"Si": [2.49, 2.51, 2.57, 2.64, 2.7, 2.71, 2.73, 2.81, 2.83, 2.84]}, "next_atom_beyond_those_A": 3.13, "Voronoi_volume_A3": 14.3}, "nearest_atom_to_that_site_now_A": 0.89, "W_to_that_A": 2.62, "host_atoms_well_off_their_sites": 1, "over_the_lowest_form_eV": {"r²SCAN": 3.41}}], "main_hops": [{"hop": 1, "between_forms": ["one that isn't listed", "one that isn't listed"], "atoms_that_move_A": [["W", 4.03]], "W_at_the_top": {"height_A": 0.18, "neighbours_A": {"Si": [2.39, 2.45, 2.51, 2.64, 2.67], "Ti": [2.8, 2.96]}, "next_atom_beyond_those_A": 3.11, "Voronoi_volume_A3": 16.9, "Bader_charge_e": 0.05}, "top_over_the_lowest_form_eV": {"r²SCAN": 4.91}}, {"hop": 2, "between_forms": ["D", "A"], "atoms_that_move_A": [["W", 3.21]], "W_at_the_top": {"height_A": 1.71, "neighbours_A": {"Si": [2.4, 2.45, 2.49, 2.5, 2.73, 2.75, 2.97]}, "next_atom_beyond_those_A": 3.06, "Voronoi_volume_A3": 16.5, "Bader_charge_e": 0.1}, "top_over_its_two_ends_eV": {"r²SCAN": [3.72, 4.99]}, "top_over_the_lowest_form_eV": {"r²SCAN": 4.99}}, {"hop": 3, "between_forms": ["F", "E"], "atoms_that_move_A": [["W", 2.59], ["Si", 2.5]], "W_at_the_top": {"height_A": 0.49, "neighbours_A": {"Si": [2.35, 2.39, 2.39, 2.52, 2.72, 2.77, 2.89, 2.89]}, "next_atom_beyond_those_A": 3.37, "Voronoi_volume_A3": 15.5}, "top_over_its_two_ends_eV": {"r²SCAN": [2.2, 4.21]}, "top_over_the_lowest_form_eV": {"r²SCAN": 5.61}}], "lowest_route_along_[10-1]": {"hops_in_a_repeat": 12, "repeat_A": {"[10-1]": 4.89, "normal to [10-1]": 0.0}, "highest_hop": 2, "migration_barrier_eV": {"r²SCAN": 4.99, "PBEsol": 4.82, "RPBE": 4.53}}, "lowest_route_along_the_normal_to_[10-1]": {"hops_in_a_repeat": 14, "repeat_A": {"[10-1]": 1.38, "normal to [10-1]": 7.48}, "highest_hop": 3, "migration_barrier_eV": {"r²SCAN": 5.61, "PBEsol": 5.71, "RPBE": 5.24}}}], "result": {"in the perfect crystal": {"migration_barrier_eV": {"r²SCAN": 5.22, "PBEsol": 5.26, "RPBE": 4.79}}, "along [10-1]": {"migration_barrier_eV": {"r²SCAN": 4.99, "PBEsol": 4.82, "RPBE": 4.53}}, "along the normal to [10-1]": {"migration_barrier_eV": {"r²SCAN": 5.61, "PBEsol": 5.71, "RPBE": 5.24}}, "segregation_energy_eV_negative_if_bound": {"r²SCAN": -1.1, "PBEsol": -1.04, "RPBE": -1.01}, "easiest_top_over_the_lowest_state_in_the_perfect_crystal_eV": {"r²SCAN": 3.88, "PBEsol": 3.78, "RPBE": 3.52}, "easiest_direction_less_the_perfect_crystal_eV": {"r²SCAN": -0.23, "PBEsol": -0.44, "RPBE": -0.26}, "agreement": "The methods agree on the sign. In r²SCAN, PBEsol and RPBE the migration barrier is lower along the boundary. They span 0.21 eV, or 48% of the largest.", "with_the_segregation_energy_counted": {"about": "That difference plus the segregation energy is the change in the activation energy of the flux that this defect carries, while it's dilute and in equilibrium with the perfect crystal. A strongly bound one soon fills its sites, and then gains less. Another defect may carry more.", "easiest_direction_less_the_perfect_crystal_eV": {"r²SCAN": -1.34, "PBEsol": -1.48, "RPBE": -1.27}, "agreement": "The methods agree on the sign. In r²SCAN, PBEsol and RPBE that flux has a lower activation energy along the boundary. They span 0.21 eV, or 14% of the largest."}, "log10_rates": {"about": "The common logarithm of (kT/h) exp(−E/kT), per second, with that migration barrier as E. The prefactor is assumed, and entropies and correlation are left out, so it may be off by a few powers of ten. It's for a defect that is already there.", "at_100_C": {"easiest direction": {"r²SCAN": -54.5, "PBEsol": -52.2, "RPBE": -48.3, "spread": 6.2}, "perfect crystal": {"r²SCAN": -57.6, "PBEsol": -58.2, "RPBE": -51.8, "spread": 6.4}}, "at_400_C": {"easiest direction": {"r²SCAN": -24.2, "PBEsol": -22.9, "RPBE": -20.8, "spread": 3.4}, "perfect crystal": {"r²SCAN": -25.9, "PBEsol": -26.2, "RPBE": -22.7, "spread": 3.5}}}}, "structures": {"of": "W in place of Ti, with one Ti vacancy, at the boundary, relaxed in r²SCAN", "cell_A": [[6.2638, 7.4844, 0.0], [-3.5063, 7.4844, 0.0], [0.0, 0.0, 27.4326]], "boundary_at_z_A": 13.72, "symbols": "Si Si Si Si Si Si Si Si Si Si Si Si Si Si Si Si Ti Ti Ti Ti Ti Ti Ti Ti Si Si Si Si Si Si Si Si Si Si Si Si Si Si Si Si Si Si Si Si Si Si Si Si Si Si Si Si Si Si Si Si Si Si Si Si Si Si Si Si Si Si Si Si Si Si Si Si Si Si Si Si Si Si Si Si Si Si Si Si Si Si Si Si Si Si Si Si Si Si Si Si Si Si Si Si Si Si Si Si Ti Ti Ti Ti Ti Ti Ti Ti Ti Ti Ti Ti Ti Ti Ti Ti Ti Ti Ti Ti Ti Ti Ti Ti Ti Ti Ti Ti Ti Ti Ti Ti Ti Ti Ti Ti Ti Ti W", "lowest_form_A": [[5.22, 5.35, 0.4], [2.6, 0.58, 0.45], [0.2, 0.77, 0.92], [3.83, 3.39, 1.12], [1.33, 4.38, 25.55], [2.51, 1.89, 25.68], [2.54, 6.44, 25.9], [4.92, 1.69, 26.01], [6.6, 12.84, 0.4], [3.98, 8.06, 0.45], [1.58, 8.26, 0.92], [5.21, 10.88, 1.12], [2.71, 11.86, 25.55], [3.89, 9.37, 25.68], [3.92, 13.92, 25.9], [6.3, 9.17, 26.01], [1.4, 2.96, 0.41], [2.74, 5.87, 0.96], [4.99, 6.91, 25.63], [3.79, 4.06, 26.09], [2.78, 10.45, 0.41], [4.12, 13.36, 0.96], [6.37, 14.4, 25.63], [5.17, 11.55, 26.09], [2.57, 1.94, 2.67], [1.44, 4.5, 2.74], [3.88, 4.82, 3.24], [2.68, 7.36, 3.3], [1.4, 5.99, 4.98], [3.76, 1.03, 5.03], [1.31, 1.36, 5.52], [5.03, 3.89, 5.58], [3.74, 2.49, 7.24], [2.58, 5.03, 7.31], [5.01, 5.37, 7.81], [2.46, 0.42, 7.9], [2.57, 6.53, 9.56], [4.88, 1.57, 9.61], [2.42, 1.86, 10.18], [1.3, 4.44, 10.13], [4.89, 3.0, 11.87], [3.74, 5.64, 12.0], [3.41, 0.94, 12.21], [1.32, 5.84, 12.29], [1.07, 2.08, 14.0], [3.68, 6.93, 14.18], [6.08, 6.73, 14.6], [2.46, 4.08, 14.84], [3.7, 5.55, 16.36], [4.84, 3.0, 16.43], [2.4, 2.66, 16.92], [3.6, 0.14, 17.0], [4.86, 1.5, 18.67], [2.51, 6.46, 18.72], [4.96, 6.12, 19.2], [1.24, 3.59, 19.27], [2.52, 5.0, 20.92], [3.68, 2.46, 21.0], [1.24, 2.11, 21.5], [3.78, 7.08, 21.57], [3.67, 0.98, 23.24], [1.36, 5.95, 23.27], [3.81, 5.59, 23.77], [4.95, 3.08, 23.83], [3.95, 9.43, 2.67], [2.82, 11.98, 2.73], [5.25, 12.31, 3.24], [4.05, 14.85, 3.3], [2.78, 13.46, 4.97], [5.14, 8.52, 5.02], [2.69, 8.84, 5.52], [6.4, 11.38, 5.58], [5.13, 9.97, 7.23], [3.95, 12.52, 7.32], [6.38, 12.86, 7.81], [3.86, 7.9, 7.88], [3.95, 13.96, 9.5], [6.25, 9.0, 9.62], [3.82, 9.36, 10.08], [2.68, 11.89, 10.15], [6.29, 10.62, 11.8], [5.12, 13.13, 11.96], [5.31, 8.41, 12.17], [2.71, 13.35, 12.28], [2.47, 9.64, 14.13], [5.07, 14.43, 14.13], [7.46, 14.2, 14.66], [3.84, 11.59, 14.82], [5.09, 13.05, 16.35], [6.22, 10.48, 16.41], [3.79, 10.15, 16.92], [4.99, 7.63, 16.99], [6.24, 8.99, 18.66], [3.89, 13.95, 18.7], [6.33, 13.61, 19.21], [2.62, 11.08, 19.26], [3.9, 12.48, 20.91], [5.06, 9.94, 21.0], [2.62, 9.6, 21.5], [5.16, 14.56, 21.58], [5.05, 8.47, 23.24], [2.74, 13.44, 23.26], [5.19, 13.08, 23.77], [6.33, 10.56, 23.83], [5.12, 6.97, 2.62], [5.02, 2.37, 3.24], [2.58, 3.51, 5.0], [3.85, 6.37, 5.55], [0.04, 0.02, 7.27], [1.3, 2.89, 7.9], [3.73, 4.03, 9.57], [5.0, 6.86, 10.14], [4.88, 4.53, 14.12], [3.57, 1.63, 14.66], [1.16, 0.54, 16.28], [1.25, 5.12, 16.94], [3.68, 3.98, 18.68], [2.42, 1.12, 19.24], [6.22, 7.47, 20.96], [4.96, 4.6, 21.53], [2.51, 3.46, 23.24], [1.23, 0.6, 23.86], [6.5, 14.45, 2.63], [6.4, 9.85, 3.24], [3.96, 10.99, 5.0], [5.22, 13.86, 5.55], [1.41, 7.51, 7.3], [2.68, 10.36, 7.84], [5.12, 11.5, 9.54], [6.4, 14.38, 10.14], [2.6, 8.09, 11.97], [3.85, 10.93, 12.36], [6.26, 12.03, 14.11], [4.94, 9.12, 14.62], [2.53, 8.01, 16.34], [2.64, 12.62, 16.92], [5.07, 11.47, 18.68], [3.8, 8.6, 19.24], [7.6, 14.95, 20.97], [6.34, 12.08, 21.54], [3.89, 10.95, 23.23], [2.61, 8.09, 23.86], [2.46, 3.48, 12.37]], "top_of_the_easiest_route_A": [[5.22, 5.35, 0.4], [2.6, 0.58, 0.45], [0.2, 0.77, 0.92], [3.83, 3.39, 1.12], [1.33, 4.38, 25.55], [2.51, 1.89, 25.68], [2.54, 6.44, 25.9], [4.92, 1.69, 26.01], [6.6, 12.84, 0.4], [3.98, 8.06, 0.45], [1.58, 8.26, 0.92], [5.21, 10.88, 1.12], [2.71, 11.86, 25.55], [3.89, 9.37, 25.68], [3.92, 13.92, 25.9], [6.3, 9.17, 26.01], [1.4, 2.96, 0.41], [2.74, 5.87, 0.96], [4.99, 6.91, 25.63], [3.79, 4.06, 26.09], [2.78, 10.45, 0.41], [4.12, 13.36, 0.96], [6.37, 14.4, 25.63], [5.17, 11.55, 26.09], [2.6, 1.94, 2.67], [1.47, 4.49, 2.73], [3.9, 4.83, 3.23], [2.7, 7.36, 3.29], [1.46, 5.98, 4.96], [3.81, 1.01, 4.99], [1.36, 1.35, 5.48], [5.08, 3.9, 5.56], [3.84, 2.47, 7.21], [2.66, 5.03, 7.3], [5.09, 5.38, 7.81], [2.55, 0.34, 7.77], [2.66, 6.48, 9.53], [5.1, 1.54, 9.59], [2.66, 1.76, 9.7], [1.38, 4.35, 10.07], [4.52, 3.15, 11.99], [3.76, 5.49, 11.96], [4.12, 0.75, 12.46], [1.4, 5.83, 12.37], [0.91, 2.08, 14.22], [3.53, 6.89, 14.18], [5.95, 6.75, 14.65], [2.34, 4.1, 14.78], [3.58, 5.55, 16.4], [4.75, 2.99, 16.48], [2.3, 2.68, 16.95], [3.5, 0.13, 17.04], [4.79, 1.51, 18.68], [2.44, 6.46, 18.74], [4.88, 6.13, 19.23], [1.16, 3.6, 19.3], [2.46, 5.0, 20.94], [3.63, 2.46, 21.02], [1.19, 2.12, 21.53], [3.74, 7.08, 21.59], [3.64, 0.98, 23.25], [1.33, 5.95, 23.28], [3.78, 5.6, 23.78], [4.92, 3.08, 23.84], [3.98, 9.42, 2.67], [2.84, 11.98, 2.73], [5.28, 12.31, 3.22], [4.08, 14.84, 3.28], [2.83, 13.47, 4.96], [5.19, 8.51, 5.01], [2.74, 8.85, 5.5], [6.46, 11.37, 5.55], [5.19, 9.98, 7.22], [4.03, 12.53, 7.3], [6.48, 12.86, 7.78], [3.93, 7.9, 7.88], [4.0, 13.92, 9.46], [6.45, 9.11, 9.71], [4.0, 9.43, 10.07], [2.73, 11.91, 10.18], [6.26, 10.88, 11.79], [5.08, 13.16, 11.96], [5.77, 8.48, 12.32], [2.68, 13.34, 12.33], [2.3, 9.49, 13.98], [4.89, 14.52, 14.06], [7.31, 14.21, 14.73], [3.75, 11.56, 14.84], [4.99, 13.05, 16.36], [6.1, 10.48, 16.46], [3.68, 10.15, 16.94], [4.87, 7.62, 17.02], [6.16, 9.0, 18.68], [3.81, 13.95, 18.72], [6.26, 13.62, 19.23], [2.55, 11.09, 19.29], [3.84, 12.48, 20.93], [5.01, 9.94, 21.02], [2.58, 9.6, 21.52], [5.11, 14.56, 21.59], [5.02, 8.47, 23.25], [2.71, 13.43, 23.28], [5.16, 13.08, 23.78], [6.3, 10.56, 23.84], [5.15, 6.97, 2.62], [5.05, 2.37, 3.23], [2.64, 3.5, 4.99], [3.9, 6.38, 5.54], [0.1, 0.04, 7.28], [1.37, 2.87, 7.78], [3.81, 3.98, 9.55], [5.07, 6.9, 10.18], [4.83, 4.51, 14.19], [3.41, 1.7, 14.72], [1.05, 0.52, 16.38], [1.15, 5.13, 16.99], [3.61, 3.98, 18.72], [2.34, 1.12, 19.26], [6.17, 7.47, 20.98], [4.91, 4.6, 21.55], [2.48, 3.46, 23.25], [1.21, 0.6, 23.87], [6.53, 14.45, 2.63], [6.43, 9.85, 3.22], [4.01, 11.0, 4.99], [5.28, 13.84, 5.5], [1.51, 7.5, 7.24], [2.76, 10.38, 7.82], [5.19, 11.55, 9.51], [6.49, 14.41, 10.16], [2.98, 8.01, 11.81], [3.79, 10.91, 12.37], [6.17, 12.03, 14.14], [4.77, 9.1, 14.68], [2.42, 8.01, 16.37], [2.54, 12.63, 16.93], [4.99, 11.47, 18.7], [3.72, 8.6, 19.27], [7.55, 14.96, 20.99], [6.29, 12.08, 21.56], [3.86, 10.95, 23.25], [2.58, 8.09, 23.87], [2.04, 1.96, 12.0]]}, "notes_on_the_results": {"doubts": ["For W in place of Ti, with one Ti vacancy, at the boundary: in this narrow cell it can travel through its periodic image, by a closed row of displaced atoms or by leaving a part of itself behind, which is no lone defect's route. Such forms, and the hops whose proposed paths do so, were set aside. ", "For W in place of Ti, with one Ti vacancy, at the boundary: its route along the normal to [10-1] passes a form with an atom on another element's site, and such routes weren't sought systematically.", "For W in place of Ti, with one Ti vacancy, in the perfect crystal: its route in any direction passes a form with an atom on another element's site, and such routes weren't sought systematically."]}, "run_times": ["search for forms and paths on the learned potential PET-MAD, 5 runs (95 to 143 atoms): 31 to 6,816 s each on 16 vCPUs (AMD EPYC, AMD EPYC 9755).", "r²SCAN relaxations of forms, paths and saddles in the DFT code, 30 runs (95 to 143 atoms): 11 to 256 s each on one H100.", "force constants on the learned potential PET-MAD, from which DFT's optimiser starts, 22 runs (95 to 143 atoms): 29 to 376 s each on 8 vCPUs (AMD EPYC, AMD EPYC 9755, Intel Xeon).", "search for forms and paths on the learned potential PET-MAD, 30 runs (95 to 143 atoms): 1 to 1,830 s each on 8 vCPUs (AMD EPYC, AMD EPYC 9755, Intel Xeon).", "r²SCAN single point, with a search for lower electronic states, in the DFT code, 9 runs (143 atoms): 28 to 49 s each on one H100.", "PBEsol stresses of the perfect crystal, for its lattice, in the DFT code (6 atoms): 76 s on 16 vCPUs (AMD EPYC).", "PBEsol single point, with a search for lower electronic states, in the DFT code, 4 runs (143 atoms): 18 to 25 s each on one H100.", "RPBE stresses of the perfect crystal, for its lattice, in the DFT code (6 atoms): 59 s on 16 vCPUs (AMD EPYC).", "RPBE single point, with a search for lower electronic states, in the DFT code, 4 runs (143 atoms): 19 to 30 s each on one H100.", "r²SCAN single point, with a search for lower electronic states, in the DFT code (144 atoms): 28 s on one H200.", "PBEsol single point, with a search for lower electronic states, in the DFT code (144 atoms): 19 s on one H200.", "RPBE single point, with a search for lower electronic states, in the DFT code (144 atoms): 22 s on one H200.", "r²SCAN relaxations of forms, paths and saddles in the DFT code, 6 runs (95 atoms): 208 to 913 s each on 8 vCPUs (AMD EPYC 9755).", "r²SCAN single point, with a search for lower electronic states, in the DFT code, 8 runs (95 to 96 atoms): 278 to 661 s each on 8 vCPUs (AMD EPYC, AMD EPYC 9755).", "PBEsol single point, with a search for lower electronic states, in the DFT code, 3 runs (95 to 96 atoms): 115 to 237 s each on 8 vCPUs (AMD EPYC, AMD EPYC 9755).", "RPBE single point, with a search for lower electronic states, in the DFT code, 3 runs (95 to 96 atoms): 99 to 228 s each on 8 vCPUs (AMD EPYC, AMD EPYC 9755)."]}